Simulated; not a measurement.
{"series": "added HX (5.2 per nm², or 1 for each (1×1) cell of the unreconstructed face), on bare rutile TiO₂(110)", "what_changes": "the halogen X", "about": "These values are gathered from the members' own records, and the series may have further members that aren't given here. A pair of members is compared in the methods that have both. The methods disagree on it if two put it in opposite orders, each by more than any stated margin, and it's otherwise too close to tell if one is within that margin. Signs are counted likewise. A percentage is null where the mean size is within the margin. Agreement between methods doesn't show that they're right.", "quantities": [{"quantity": "the mean energy of HX(g) → HX(surface, split or whole), in eV", "methods_and_checks": ["r²SCAN+rVV10, on the lowest structures that a search on learned potentials and DFT's relaxations found. A mean or a change counts from the starting surface. RPBE, rev-vdW-DF2 and HSE06 are single points on the r²SCAN+rVV10 structures and lattice, and of those only rev-vdW-DF2 has dispersion. The cell keeps the untreated lattice, so a modified layer can be strained. Energies have no zero-point, thermal or spin–orbit terms, and none is a barrier. These values haven't been checked against measurements."], "members": [{"member": "F", "note": "Back bonds broken in the cell: 6. Added atoms that lie beneath a neighbour, other than H on N, O or a halogen: 0. Still whole: 0 of the 6 HF. New bonds among the surface's own atoms: 3 Ti–O. Formed, and still on the surface: 3 H₂O (3 bonded to an atom of the surface).", "r²SCAN+rVV10": -1.54, "RPBE": -0.84, "rev-vdW-DF2": -1.32, "HSE06": -1.23}, {"member": "Cl", "note": "Back bonds broken in the cell: 4. Added atoms that lie beneath a neighbour, other than H on N, O or a halogen: 0. Still whole: 0 of the 6 HCl. New bonds among the surface's own atoms: 2 Ti–O. Formed, and still on the surface: 2 H₂O (2 bonded to an atom of the surface).", "r²SCAN+rVV10": -1.21, "RPBE": -0.29, "rev-vdW-DF2": -1.03, "HSE06": -0.84}, {"member": "Br", "note": "Back bonds broken in the cell: 4. Added atoms that lie beneath a neighbour, other than H on N, O or a halogen: 0. Still whole: 0 of the 6 HBr. New bonds among the surface's own atoms: 2 Ti–O. Formed, and still on the surface: 2 H₂O (2 bonded to an atom of the surface).", "r²SCAN+rVV10": -1.16, "RPBE": -0.18, "rev-vdW-DF2": -0.97, "HSE06": -0.75}], "agreement": {"margin": 0.03, "all methods": {"on_each_member's_sign": {"agree": 3, "disagree": 0}, "on_each_pair's_order": {"agree": 3, "disagree": 0}}, "RPBE against r²SCAN+rVV10": {"on_each_member's_sign": {"agree": 3, "disagree": 0}, "on_each_pair's_order": {"agree": 3, "disagree": 0}, "mean_difference": 0.867, "mean_absolute_difference_as_percent_of_the_mean_size": 66.5, "mean_absolute_difference_in_changes_between_members_as_percent_of_their_mean_size": 73.7}, "rev-vdW-DF2 against r²SCAN+rVV10": {"on_each_member's_sign": {"agree": 3, "disagree": 0}, "on_each_pair's_order": {"agree": 3, "disagree": 0}, "mean_difference": 0.197, "mean_absolute_difference_as_percent_of_the_mean_size": 15.1, "mean_absolute_difference_in_changes_between_members_as_percent_of_their_mean_size": 10.5}, "HSE06 against r²SCAN+rVV10": {"on_each_member's_sign": {"agree": 3, "disagree": 0}, "on_each_pair's_order": {"agree": 3, "disagree": 0}, "mean_difference": 0.363, "mean_absolute_difference_as_percent_of_the_mean_size": 27.9, "mean_absolute_difference_in_changes_between_members_as_percent_of_their_mean_size": 26.3}}}, {"quantity": "the rise of the vacuum level over the slab's inside, in eV", "methods_and_checks": ["r²SCAN+rVV10, on the lowest structures that a search on learned potentials and DFT's relaxations found. A mean or a change counts from the starting surface. RPBE, rev-vdW-DF2 and HSE06 are single points on the r²SCAN+rVV10 structures and lattice, and of those only rev-vdW-DF2 has dispersion. The cell keeps the untreated lattice, so a modified layer can be strained. Energies have no zero-point, thermal or spin–orbit terms, and none is a barrier. These values haven't been checked against measurements. A rebuilt layer's shift of levels depends on the structure that its search ended in, which all the methods share. In 76 such layers a second search moved it by a mean 22% (0.24 eV) in r²SCAN+rVV10, and by up to 2 eV, with a change of sign. It moved 78 plain overlayers' shifts by a mean 4%, and seven of those by 0.05 to 0.5 eV."], "members": [{"member": "F", "r²SCAN+rVV10": -0.07, "RPBE": -0.03, "rev-vdW-DF2": -0.09, "HSE06": -0.05}, {"member": "Cl", "r²SCAN+rVV10": 0.47, "RPBE": 0.53, "rev-vdW-DF2": 0.39, "HSE06": 0.49}, {"member": "Br", "r²SCAN+rVV10": 0.58, "RPBE": 0.59, "rev-vdW-DF2": 0.45, "HSE06": 0.62}], "agreement": {"margin": 0.03, "all methods": {"on_each_member's_sign": {"agree": 2, "disagree": 0, "too_close_to_tell": 1}, "on_each_pair's_order": {"agree": 3, "disagree": 0}}, "RPBE against r²SCAN+rVV10": {"on_each_member's_sign": {"agree": 2, "disagree": 0, "too_close_to_tell": 1}, "on_each_pair's_order": {"agree": 3, "disagree": 0}, "mean_difference": 0.0367, "mean_absolute_difference_as_percent_of_the_mean_size": 9.8, "mean_absolute_difference_in_changes_between_members_as_percent_of_their_mean_size": 7.7}, "rev-vdW-DF2 against r²SCAN+rVV10": {"on_each_member's_sign": {"agree": 3, "disagree": 0}, "on_each_pair's_order": {"agree": 3, "disagree": 0}, "mean_difference": -0.0767, "mean_absolute_difference_as_percent_of_the_mean_size": 20.5, "mean_absolute_difference_in_changes_between_members_as_percent_of_their_mean_size": 16.9}, "HSE06 against r²SCAN+rVV10": {"on_each_member's_sign": {"agree": 3, "disagree": 0}, "on_each_pair's_order": {"agree": 3, "disagree": 0}, "mean_difference": 0.0267, "mean_absolute_difference_as_percent_of_the_mean_size": 7.1, "mean_absolute_difference_in_changes_between_members_as_percent_of_their_mean_size": 3.1}}}, {"quantity": "the energy to take off TiX₄(g), in eV", "methods_and_checks": ["r²SCAN+rVV10. Each value is one local removal from the lowest structure that a search found, with ligands from within 5 Å. What stays behind was only relaxed, so a value is an upper bound, and can jump by several eV between members with the atom that was within reach and how well its hole heals. All the methods share those structures, so their agreement doesn't make such a jump a trend in etching. None has been checked against a measurement. RPBE, rev-vdW-DF2 and HSE06 are single points on the r²SCAN+rVV10 structures and lattice, and of those only rev-vdW-DF2 has dispersion. The cell keeps the untreated lattice, so a modified layer can be strained. Energies have no zero-point, thermal or spin–orbit terms, and none is a barrier."], "members": [{"member": "F", "note": "Bonds cut: 5 Ti–O and 4 Ti–F. It had 1 of its 4 ligands, and took 3 from other atoms.", "r²SCAN+rVV10": 5.7, "RPBE": 2.19, "rev-vdW-DF2": 4.65, "HSE06": 4.44}, {"member": "Cl", "note": "Bonds cut: 5 Ti–O and 4 Ti–Cl. It had 1 of its 4 ligands, and took 3 from other atoms.", "r²SCAN+rVV10": 4.18, "RPBE": -0.07, "rev-vdW-DF2": 3.38, "HSE06": 2.51}, {"member": "Br", "note": "Bonds cut: 5 Ti–O and 4 Ti–Br. It had 1 of its 4 ligands, and took 3 from other atoms. With the rest in its lowest known form it would be 3.47 eV in r²SCAN+rVV10.", "r²SCAN+rVV10": 3.73, "RPBE": -0.82, "rev-vdW-DF2": 2.93, "HSE06": 1.89}], "agreement": {"margin": 0.03, "all methods": {"on_each_member's_sign": {"agree": 1, "disagree": 2}, "on_each_pair's_order": {"agree": 3, "disagree": 0}}, "RPBE against r²SCAN+rVV10": {"on_each_member's_sign": {"agree": 1, "disagree": 2}, "on_each_pair's_order": {"agree": 3, "disagree": 0}, "mean_difference": -4.1, "mean_absolute_difference_as_percent_of_the_mean_size": 90.4, "mean_absolute_difference_in_changes_between_members_as_percent_of_their_mean_size": 52.8}, "rev-vdW-DF2 against r²SCAN+rVV10": {"on_each_member's_sign": {"agree": 3, "disagree": 0}, "on_each_pair's_order": {"agree": 3, "disagree": 0}, "mean_difference": -0.883, "mean_absolute_difference_as_percent_of_the_mean_size": 19.5, "mean_absolute_difference_in_changes_between_members_as_percent_of_their_mean_size": 12.7}, "HSE06 against r²SCAN+rVV10": {"on_each_member's_sign": {"agree": 3, "disagree": 0}, "on_each_pair's_order": {"agree": 3, "disagree": 0}, "mean_difference": -1.59, "mean_absolute_difference_as_percent_of_the_mean_size": 35.0, "mean_absolute_difference_in_changes_between_members_as_percent_of_their_mean_size": 29.4}}}, {"quantity": "the energy to take off H₂O(g), in eV", "methods_and_checks": ["r²SCAN+rVV10. Each value is one local removal from the lowest structure that a search found, with ligands from within 5 Å. What stays behind was only relaxed, so a value is an upper bound, and can jump by several eV between members with the atom that was within reach and how well its hole heals. All the methods share those structures, so their agreement doesn't make such a jump a trend in etching. None has been checked against a measurement. RPBE, rev-vdW-DF2 and HSE06 are single points on the r²SCAN+rVV10 structures and lattice, and of those only rev-vdW-DF2 has dispersion. The cell keeps the untreated lattice, so a modified layer can be strained. Energies have no zero-point, thermal or spin–orbit terms, and none is a barrier."], "members": [{"member": "F", "note": "Bonds cut: 1 Ti–O. It had 2 of its 2 ligands already.", "r²SCAN+rVV10": 1.22, "RPBE": 0.39, "rev-vdW-DF2": 1.03, "HSE06": 0.88}, {"member": "Cl", "note": "Bonds cut: 1 Ti–O. It had 2 of its 2 ligands already.", "r²SCAN+rVV10": 1.3, "RPBE": 0.32, "rev-vdW-DF2": 1.1, "HSE06": 0.93}, {"member": "Br", "note": "Bonds cut: 1 Ti–O. It had 2 of its 2 ligands already.", "r²SCAN+rVV10": 1.15, "RPBE": 0.15, "rev-vdW-DF2": 0.94, "HSE06": 0.79}], "agreement": {"margin": 0.03, "all methods": {"on_each_member's_sign": {"agree": 3, "disagree": 0}, "on_each_pair's_order": {"agree": 2, "disagree": 1}}, "RPBE against r²SCAN+rVV10": {"on_each_member's_sign": {"agree": 3, "disagree": 0}, "on_each_pair's_order": {"agree": 2, "disagree": 1}, "mean_difference": -0.937, "mean_absolute_difference_as_percent_of_the_mean_size": 76.6, "mean_absolute_difference_in_changes_between_members_as_percent_of_their_mean_size": 113.3}, "rev-vdW-DF2 against r²SCAN+rVV10": {"on_each_member's_sign": {"agree": 3, "disagree": 0}, "on_each_pair's_order": {"agree": 3, "disagree": 0}, "mean_difference": -0.2, "mean_absolute_difference_as_percent_of_the_mean_size": 16.3, "mean_absolute_difference_in_changes_between_members_as_percent_of_their_mean_size": 13.3}, "HSE06 against r²SCAN+rVV10": {"on_each_member's_sign": {"agree": 3, "disagree": 0}, "on_each_pair's_order": {"agree": 3, "disagree": 0}, "mean_difference": -0.357, "mean_absolute_difference_as_percent_of_the_mean_size": 29.2, "mean_absolute_difference_in_changes_between_members_as_percent_of_their_mean_size": 20.0}}}]}